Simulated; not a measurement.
{"formula": "Pt2PTe2", "space_group": "P6_3/mmc", "property": "Bader charges", "method": {"name": "r²SCAN+rVV10, with Bader's analysis of the density", "program": "our DFT code", "known_error": "In our tests on over 100 crystals, our DFT code's and VASP's mean charges of an element differed by 0.01 e in the median, and by about 0.3 e at most, in perchlorates, where our DFT code's match a calculation with all the electrons."}, "notes": ["A Bader charge is not an oxidation state: in a salt it's usually smaller, and in an alloy it also counts how the atoms share the space.", "Our own script averages the atoms' charges, and gives any maximum of the density on a bond between two like atoms of a non-metal or metalloid to those atoms.", "Electrons between the atoms, as in an electride, count as an atom's unless the density has a maximum there.", "The values leave out spin–orbit coupling."], "values": {"mean_charges_e": {"Pt": -0.31, "P": 0.01, "Te": 0.3}, "mean_basin_volumes_Å3": {"P": 16.4, "Pt": 19.1, "Te": 26.0}}, "structure": {"cell": {"a": 3.889, "c": 16.298}, "sites": [["P", "2c", "1/3", "2/3", 0.25], ["Pt", "4e", 0, 0, 0.1674], ["Te", "4f", "1/3", "2/3", 0.5828]], "relaxed_in": "r²SCAN+rVV10", "starting_structure": "a guess, made by putting other elements into a structure that a learned potential had relaxed, and scaling its cell"}, "ground_state": {"method": "r²SCAN+rVV10", "program": "our DFT code", "energy_above_hull_meV_per_atom": 246, "magnetic_order": "none"}, "run_times": {"this_property": ["Our DFT code, r²SCAN+rVV10 single point with Bader charges (10 atoms, 507 k-points): 21 s on 4 vCPUs (AMD EPYC)."]}}